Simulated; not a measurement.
{"material": "Cmcm BaPdS₂(110) on F-43m CdSe(110)", "family": "junctions of semiconductors and insulators", "design": {"substrate": "CdSe F-43m", "film": "BaPdS2", "fit": 1}, "method": "One abrupt interface between two stoichiometric slabs in vacuum, at 0 K, with the film strained to the substrate. Indices are on the axes of each space group's standard setting. Each crystal was relaxed beforehand in r²SCAN+rVV10 in VASP. The learned potential PET-MAD ranked its faces and endings, and with D3 chose the arrangement, and but for magnetic metals and some other magnets set the film's thinning and inner displacements and each slab's far face, which DFT holds as they are. r²SCAN+rVV10 in our DFT code (PAW, 480 eV, dipole correction) relaxed up to 6 Å on each side of the interface, and the same atoms of each slab alone, for up to three pairs of endings. The values are those of the pair with the highest work of separation less the cost of its two cuts, which is the potential's less what the bare slabs gain in DFT. Band edges are those of the unstrained bulk crystals in HSE06, plus any spin–orbit shift from r²SCAN in VASP, lined up by the atoms' potentials in each slab's middle, and followed to the interface along any field there.", "check_against_measurements": {"summary": "The valence offsets were compared with published measurements on 103 pairs, whatever face was measured, and the conduction offsets on 40, many of them derived from measured gaps. They were 0.91 and 0.93 eV off (root mean square). Half of the valence offsets were within 0.38 eV, but 19 missed by over 1 eV, and the worst by 3.9 eV. Sorted afterwards, those with a face that is said to be made neutral by a partly filled plane, or with a warning of a field, did no better than predicting no change, and those with a gap of over 6 eV were about 1.2 eV off. The work and the dipole are unchecked. About a fifth of the library was added after this comparison: most of its magnets, ordered alloys and semimetals, every crystal of over 24 atoms, and those with Pr, Nd or a noble gas.", "properties": {"valence offset": {"bar": "missed, with a mean error in a change of 0.92 eV, against a bar of 0.35 and 1.76 for predicting no change", "least_change_taken_as_resolved": "0.95 eV"}, "conduction offset": {"bar": "missed, with a mean error in a change of 0.70 eV, against a bar of 0.35 and 1.42 for predicting no change", "least_change_taken_as_resolved": "0.95 eV"}}}, "known_limit": "Our DFT code often warns that a k-mesh, which is shifted off Γ, lacks the crystal's symmetry. For 107 bulk crystals with that warning, the HSE06 gaps were within 0.1 eV of VASP's. Its effect on the slabs is untested.", "warnings": ["Nothing tests how far the two crystals would react in time, or whether this interface could be grown. Other faces, endings or oxygen contents can give very different values."], "substrate": {"formula": "CdSe", "space_group": "F-43m", "lattice_lengths_A": [6.111, 6.111, 6.111], "face": "(110)", "cells_in_the_ending": 1, "outer_planes_before_relaxing": "CdSe, CdSe at 2.2 Å", "on_the_relaxed_bare_face": "each element's outermost atom lies at a depth of 0.0 Å for Se and 0.7 Å for Cd", "hse06_gap_eV": 1.39, "r2scan_rvv10_gap_without_spin_orbit_coupling_eV": 1.01, "spin_orbit_coupling_included": true, "bare_ionisation_energy_eV": 6.18, "bare_electron_affinity_eV": 4.79}, "film": {"formula": "BaPdS2", "space_group": "Cmcm", "lattice_lengths_A": [6.777, 10.667, 5.605], "face": "(110)", "cells_in_the_ending": 1, "outer_planes_before_relaxing": "BaS, S at 1.2 Å, Pd₂ at 2.0 Å, S at 2.8 Å", "on_the_relaxed_bare_face": "each element's outermost atom lies at a depth of 0.0 Å for S, 0.2 Å for Ba and 1.8 Å for Pd", "note": "The lattice lengths are the unstrained crystal's, and the bare levels the strained film's.", "hse06_gap_eV": 1.2, "r2scan_rvv10_gap_without_spin_orbit_coupling_eV": 0.33, "spin_orbit_coupling_included": true, "bare_ionisation_energy_eV": 4.18, "bare_electron_affinity_eV": 2.98}, "fit": "3 cells of BaPdS₂(110) on 4 of CdSe(110), with [1-10] along [001], in 105.6 Å² and 184 atoms; the film is strained by +2.8% and −3.3% in the plane and +0.6% along its normal", "values": {"valence_offset_eV": 0.16, "conduction_offset_eV": -0.02, "work_of_separation_J_per_m2": 0.54, "shortest_distance_across_A": 2.6, "interface_dipole_eV": -1.84, "alignment": "between types I and II, as the two conduction edges are nearly level"}, "standard_errors": {}, "definitions": {"valence_offset_eV": "The film's valence edge less the substrate's.", "conduction_offset_eV": "The film's conduction edge less the substrate's.", "work_of_separation_J_per_m2": "The energy to part the interface into two relaxed slabs, with the film still strained.", "shortest_distance_across_A": "The shortest distance between an atom of the substrate and one of the film.", "interface_dipole_eV": "How far joining raises the film's levels against the substrate's, from where a common vacuum level puts them."}, "search": ["the learned potential PET-MAD, with D3's dispersion, relaxed 32 placings, and has a work of separation of 0.54 J/m² for this one", "CdSe ends, before relaxing and in one cell of its face, in CdSe, CdSe at 2.2 Å", "BaPdS₂ ends, before relaxing and in one cell of its face, in BaS, S at 1.2 Å, Pd₂ at 2.0 Å, S at 2.8 Å"], "other_endings": [], "bonding": "shortest distance across 2.60 Å (S–Cd, the film's atom first); contacts within 1.17 times their covalent radii and 0.7 Å of both atoms' shortest: S–Cd 3.8 per nm² at 2.60–2.76 Å, Ba–Se 3.8 per nm² at 3.16–3.39 Å", "structure": {"cell_A": [[0.0, 6.111, 0.0], [-17.284, 0.0, 0.0], [0.0, 0.0, 60.48]], "symbols": "Cd Se Cd Se Cd Se Cd Se Cd Se Cd Se Cd Se Cd Se Cd Se Cd Se Cd Se Cd Se Cd Se Cd Se Cd Se Cd Se Cd Se Cd Se Cd Se Cd Se Cd Se Cd Se Cd Se Cd Se Cd Se Cd Se Cd Se Cd Se Cd Se Cd Se Cd Se Cd Se Cd Se Cd Se Cd Se Cd Se Cd Se Cd Se Cd Se Cd Se Cd Se Cd Se Cd Se Cd Se Ba S S Pd Pd S S Ba Ba S S Pd Pd S S Ba Ba S S Pd Pd S S Ba Ba S S Pd Pd S S Ba Ba S S Pd Pd S S Ba Ba S S Pd Pd S S Ba Ba S S Pd Pd S S Ba Ba S S Pd Pd S S Ba Ba S S Pd Pd S S Ba Ba S S Pd Pd S S Ba Ba S S Pd Pd S S Ba Ba S S Pd Pd S S Ba", "substrate_atoms": 88, "positions_from_the_learned_potential_A": [[-12.96, 0.48, 8.41], [-10.8, 1.69, 7.68], [-10.8, 3.07, 9.91], [-12.96, 4.6, 10.08], [-12.96, 0.04, 12.23], [-10.8, 1.57, 12.14], [-10.8, 3.06, 14.34], [-12.96, 4.58, 14.34], [-12.96, 0.0, 16.5], [-10.8, 1.53, 16.5], [-10.8, 3.06, 18.66], [-12.96, 4.58, 18.66], [-12.96, 0.0, 20.82], [-10.8, 1.53, 20.82], [-10.8, 3.06, 22.98], [-12.96, 4.58, 22.98], [-12.97, 0.04, 25.11], [-10.76, 1.49, 25.07], [-10.94, 3.1, 27.12], [-12.97, 4.72, 27.32], [-12.97, 5.93, 29.73], [-11.03, 1.59, 29.23], [-8.64, 0.48, 8.41], [-6.48, 1.69, 7.68], [-6.48, 3.07, 9.91], [-8.64, 4.6, 10.08], [-8.64, 0.04, 12.23], [-6.48, 1.57, 12.14], [-6.48, 3.06, 14.34], [-8.64, 4.58, 14.34], [-8.64, 0.0, 16.5], [-6.48, 1.53, 16.5], [-6.48, 3.06, 18.66], [-8.64, 4.58, 18.66], [-8.64, 0.0, 20.82], [-6.48, 1.53, 20.82], [-6.48, 3.06, 22.98], [-8.64, 4.58, 22.98], [-8.59, 6.07, 25.16], [-6.47, 1.53, 25.17], [-6.51, 2.99, 27.39], [-8.68, 4.53, 27.32], [-8.8, 0.26, 29.16], [-6.57, 1.59, 29.61], [-4.32, 0.48, 8.41], [-2.15, 1.69, 7.68], [-2.16, 3.07, 9.91], [-4.32, 4.6, 10.08], [-4.32, 0.04, 12.23], [-2.16, 1.57, 12.14], [-2.16, 3.06, 14.34], [-4.32, 4.58, 14.34], [-4.32, 0.0, 16.5], [-2.16, 1.53, 16.5], [-2.16, 3.06, 18.66], [-4.32, 4.58, 18.66], [-4.32, 0.0, 20.82], [-2.16, 1.53, 20.82], [-2.16, 3.06, 22.98], [-4.32, 4.58, 22.98], [-4.32, 6.08, 25.16], [-2.18, 1.53, 25.17], [-2.14, 3.0, 27.38], [-4.33, 4.53, 27.35], [-4.33, 0.17, 29.26], [-2.1, 1.6, 29.61], [-17.28, 0.48, 8.41], [-15.12, 1.69, 7.68], [-15.12, 3.07, 9.91], [-17.28, 4.6, 10.08], [-17.28, 0.04, 12.23], [-15.12, 1.57, 12.14], [-15.12, 3.06, 14.34], [0.0, 4.58, 14.34], [0.0, 0.0, 16.5], [-15.12, 1.53, 16.5], [-15.12, 3.06, 18.66], [0.0, 4.58, 18.66], [0.0, 0.0, 20.82], [-15.12, 1.53, 20.82], [-15.12, 3.06, 22.98], [0.0, 4.58, 22.98], [-0.05, 6.07, 25.16], [-15.17, 1.49, 25.07], [-15.0, 3.1, 27.12], [-17.26, 4.53, 27.33], [-17.15, 0.27, 29.16], [-14.91, 1.59, 29.22], [-1.44, 0.64, 52.61], [-1.44, 3.74, 52.8], [-15.84, 5.58, 51.83], [-17.27, 3.87, 50.94], [-14.41, 3.88, 50.94], [-1.44, 2.22, 50.04], [-15.84, 3.93, 49.03], [-15.84, 0.85, 48.91], [-1.44, 3.5, 47.15], [-1.44, 0.44, 47.04], [-15.84, 2.11, 45.99], [-17.28, 0.42, 45.16], [-14.4, 0.43, 45.15], [-1.44, 4.86, 44.32], [-15.84, 0.42, 43.27], [-15.84, 3.47, 43.16], [-1.44, 6.1, 41.4], [-1.44, 3.04, 41.29], [-15.84, 4.71, 40.24], [-17.28, 3.02, 39.41], [-14.4, 3.03, 39.4], [-1.44, 1.35, 38.57], [-15.84, 3.02, 37.52], [-15.84, 6.07, 37.41], [-1.45, 2.6, 35.67], [-1.47, 5.63, 35.69], [-15.83, 1.28, 34.52], [-0.09, 5.71, 33.73], [-14.46, 5.86, 33.29], [-1.52, 4.04, 32.86], [-16.23, 5.93, 31.74], [-16.08, 2.89, 31.87], [-7.2, 0.64, 52.61], [-7.2, 3.74, 52.8], [-4.32, 5.58, 51.83], [-5.75, 3.87, 50.94], [-2.89, 3.88, 50.94], [-7.2, 2.22, 50.04], [-4.32, 3.93, 49.03], [-4.31, 0.85, 48.91], [-7.2, 3.5, 47.15], [-7.2, 0.44, 47.04], [-4.32, 2.11, 45.99], [-5.76, 0.42, 45.16], [-2.88, 0.43, 45.15], [-7.2, 4.86, 44.32], [-4.32, 0.42, 43.27], [-4.32, 3.47, 43.16], [-7.2, 6.1, 41.4], [-7.2, 3.04, 41.29], [-4.32, 4.71, 40.24], [-5.76, 3.02, 39.41], [-2.88, 3.03, 39.4], [-7.2, 1.35, 38.57], [-4.32, 3.02, 37.52], [-4.32, 6.07, 37.41], [-7.18, 2.61, 35.69], [-7.19, 5.65, 35.68], [-4.32, 1.33, 34.59], [-5.76, 5.72, 33.76], [-2.9, 5.71, 33.76], [-7.13, 4.04, 32.86], [-4.33, 5.82, 31.92], [-4.33, 2.79, 31.87], [-12.96, 0.64, 52.61], [-12.96, 3.74, 52.8], [-10.08, 5.58, 51.83], [-11.51, 3.87, 50.94], [-8.65, 3.88, 50.94], [-12.96, 2.22, 50.04], [-10.08, 3.93, 49.03], [-10.08, 0.85, 48.91], [-12.96, 3.5, 47.15], [-12.96, 0.44, 47.04], [-10.08, 2.11, 45.99], [-11.52, 0.42, 45.16], [-8.64, 0.43, 45.15], [-12.96, 4.86, 44.32], [-10.08, 0.42, 43.27], [-10.08, 3.47, 43.16], [-12.96, 6.1, 41.4], [-12.96, 3.04, 41.29], [-10.08, 4.71, 40.24], [-11.52, 3.02, 39.41], [-8.64, 3.03, 39.4], [-12.96, 1.35, 38.57], [-10.08, 3.02, 37.52], [-10.08, 6.07, 37.41], [-12.96, 2.51, 35.63], [-12.98, 5.55, 35.14], [-10.12, 1.27, 34.52], [-11.49, 5.85, 33.29], [-8.57, 5.7, 33.73], [-12.98, 4.57, 31.95], [-9.72, 5.9, 31.74], [-9.83, 2.87, 31.86]], "relaxed_positions_A": [[-12.96, 0.48, 8.41], [-10.8, 1.69, 7.68], [-10.8, 3.07, 9.91], [-12.96, 4.6, 10.08], [-12.96, 0.04, 12.23], [-10.8, 1.57, 12.14], [-10.8, 3.06, 14.34], [-12.96, 4.58, 14.34], [-12.96, 0.0, 16.5], [-10.8, 1.53, 16.5], [-10.8, 3.06, 18.66], [-12.96, 4.58, 18.66], [-12.96, 0.0, 20.82], [-10.8, 1.53, 20.82], [-10.8, 3.06, 22.98], [-12.96, 4.58, 22.98], [-12.97, 0.05, 25.12], [-10.76, 1.49, 25.06], [-10.93, 3.1, 27.12], [-12.97, 4.72, 27.31], [-12.97, 5.94, 29.73], [-11.02, 1.59, 29.23], [-8.64, 0.48, 8.41], [-6.48, 1.69, 7.68], [-6.48, 3.07, 9.91], [-8.64, 4.6, 10.08], [-8.64, 0.04, 12.23], [-6.48, 1.57, 12.14], [-6.48, 3.06, 14.34], [-8.64, 4.58, 14.34], [-8.64, 0.0, 16.5], [-6.48, 1.53, 16.5], [-6.48, 3.06, 18.66], [-8.64, 4.58, 18.66], [-8.64, 0.0, 20.82], [-6.48, 1.53, 20.82], [-6.48, 3.06, 22.98], [-8.64, 4.58, 22.98], [-8.59, 6.08, 25.16], [-6.46, 1.54, 25.17], [-6.51, 2.99, 27.39], [-8.67, 4.53, 27.32], [-8.79, 0.25, 29.18], [-6.56, 1.59, 29.61], [-4.32, 0.48, 8.41], [-2.15, 1.69, 7.68], [-2.16, 3.07, 9.91], [-4.32, 4.6, 10.08], [-4.32, 0.04, 12.23], [-2.16, 1.57, 12.14], [-2.16, 3.06, 14.34], [-4.32, 4.58, 14.34], [-4.32, 0.0, 16.5], [-2.16, 1.53, 16.5], [-2.16, 3.06, 18.66], [-4.32, 4.58, 18.66], [-4.32, 0.0, 20.82], [-2.16, 1.53, 20.82], [-2.16, 3.06, 22.98], [-4.32, 4.58, 22.98], [-4.32, 6.08, 25.17], [-2.18, 1.54, 25.17], [-2.14, 2.99, 27.39], [-4.33, 4.53, 27.34], [-4.33, 0.17, 29.27], [-2.1, 1.6, 29.61], [-17.28, 0.48, 8.41], [-15.12, 1.69, 7.68], [-15.12, 3.07, 9.91], [-17.28, 4.6, 10.08], [-17.28, 0.04, 12.23], [-15.12, 1.57, 12.14], [-15.12, 3.06, 14.34], [0.0, 4.58, 14.34], [0.0, 0.0, 16.5], [-15.12, 1.53, 16.5], [-15.12, 3.06, 18.66], [0.0, 4.58, 18.66], [0.0, 0.0, 20.82], [-15.12, 1.53, 20.82], [-15.12, 3.06, 22.98], [0.0, 4.58, 22.98], [-0.06, 6.08, 25.16], [-15.17, 1.49, 25.06], [-15.01, 3.11, 27.12], [-17.27, 4.53, 27.32], [-17.16, 0.26, 29.19], [-14.92, 1.59, 29.23], [-1.44, 0.68, 52.63], [-1.44, 3.78, 52.82], [-15.84, 5.62, 51.85], [-17.27, 3.91, 50.97], [-14.41, 3.92, 50.96], [-1.44, 2.26, 50.06], [-15.84, 3.97, 49.05], [-15.84, 0.89, 48.93], [-1.44, 3.54, 47.18], [-1.44, 0.48, 47.06], [-15.84, 2.15, 46.02], [-17.28, 0.46, 45.18], [-14.4, 0.47, 45.18], [-1.44, 4.9, 44.34], [-15.84, 0.46, 43.3], [-15.84, 3.51, 43.18], [-1.44, 6.14, 41.42], [-1.44, 3.08, 41.31], [-15.84, 4.74, 40.26], [-17.28, 3.06, 39.43], [-14.4, 3.07, 39.42], [-1.44, 1.38, 38.59], [-15.84, 3.05, 37.54], [-15.84, 6.1, 37.43], [-1.47, 2.61, 35.68], [-1.46, 5.64, 35.68], [-15.81, 1.25, 34.52], [-0.07, 5.69, 33.74], [-14.45, 5.87, 33.26], [-1.51, 4.05, 32.85], [-16.24, 5.89, 31.74], [-16.08, 2.87, 31.88], [-7.2, 0.68, 52.63], [-7.2, 3.78, 52.82], [-4.32, 5.62, 51.85], [-5.75, 3.91, 50.97], [-2.89, 3.92, 50.96], [-7.2, 2.26, 50.06], [-4.32, 3.97, 49.05], [-4.31, 0.89, 48.93], [-7.2, 3.54, 47.18], [-7.2, 0.48, 47.06], [-4.32, 2.15, 46.02], [-5.76, 0.46, 45.18], [-2.88, 0.47, 45.18], [-7.2, 4.9, 44.34], [-4.32, 0.46, 43.3], [-4.32, 3.51, 43.18], [-7.2, 6.14, 41.42], [-7.2, 3.08, 41.31], [-4.32, 4.74, 40.26], [-5.76, 3.06, 39.43], [-2.88, 3.07, 39.42], [-7.2, 1.38, 38.59], [-4.32, 3.05, 37.54], [-4.32, 6.1, 37.43], [-7.16, 2.62, 35.68], [-7.19, 5.65, 35.67], [-4.32, 1.31, 34.59], [-5.76, 5.72, 33.75], [-2.89, 5.71, 33.76], [-7.14, 4.04, 32.86], [-4.33, 5.78, 31.92], [-4.32, 2.76, 31.88], [-12.96, 0.68, 52.63], [-12.96, 3.78, 52.82], [-10.08, 5.62, 51.85], [-11.51, 3.91, 50.97], [-8.65, 3.92, 50.96], [-12.96, 2.26, 50.06], [-10.08, 3.97, 49.05], [-10.07, 0.89, 48.93], [-12.96, 3.54, 47.18], [-12.96, 0.48, 47.06], [-10.08, 2.15, 46.02], [-11.52, 0.46, 45.18], [-8.64, 0.47, 45.18], [-12.96, 4.9, 44.34], [-10.08, 0.46, 43.3], [-10.08, 3.51, 43.18], [-12.96, 6.14, 41.42], [-12.96, 3.08, 41.31], [-10.08, 4.74, 40.26], [-11.52, 3.06, 39.43], [-8.64, 3.07, 39.42], [-12.96, 1.38, 38.59], [-10.08, 3.05, 37.54], [-10.08, 6.1, 37.43], [-12.96, 2.53, 35.64], [-12.97, 5.58, 35.1], [-10.13, 1.25, 34.52], [-11.49, 5.86, 33.27], [-8.58, 5.68, 33.74], [-12.97, 4.57, 31.94], [-9.71, 5.88, 31.74], [-9.83, 2.85, 31.88]], "largest_force_eV_per_A": 0.028}, "run_times": ["structure search with the learned potential PET-MAD and D3 (184 atoms): 263 s on 16 vCPUs (AMD EPYC).", "r²SCAN+rVV10 potentials and edges of a bulk crystal in our DFT code, 2 runs (2 to 8 atoms): 6 to 9 s each on 16 vCPUs (Intel Xeon).", "HSE06 band edges of a bulk crystal in our DFT code, 2 runs (2 to 8 atoms): 11 to 12 s each on 16 vCPUs (AMD EPYC, Intel Xeon).", "r²SCAN+rVV10 relaxation of a slab in our DFT code, 3 runs (88 to 184 atoms): 199 to 1,066 s each on 16 vCPUs (Intel Xeon).", "r²SCAN+rVV10 single point of a slab in our DFT code, 3 runs (88 to 184 atoms): 137 to 428 s each on 16 vCPUs (Intel Xeon)."]}